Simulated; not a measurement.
{"film": "amorphous In–Ga–Zn oxide (In:Ga:Zn = 1:3:6)", "defect": "one added Cl", "series": "Added Cl atoms in amorphous In–Ga–Zn oxide (In:Ga:Zn = 1:3:6), from site to site", "method": "Plane-wave PAW DFT in our DFT code, at the one k-point (¼, ¼, ¼) and at the film's own fixed lattice. r²SCAN found the structures, with the middle of a smooth cutoff at 330 eV in the searches and then at 540 eV. HSE06, DD-PBE0 and HISS are single points at those structures, at 510 eV. DD-PBE0 has 1/ε∞ = 0.288 of exact exchange, by the film's calculated ε∞, and HISS is a double range-separated hybrid. An even number of electrons was relaxed without spin, and then tested for a lower magnetic state in r²SCAN, but not in the hybrids. \"HSE06, relaxed\" is no single point, but has each structure converged again in HSE06. At each charge DFT relaxed starting structures about the site. Where a first round of those gave a form of the wanted sort, with an even number of electrons, a learned potential proposed more. The lowest form of that sort was taken, which needn't be the lowest in the cell. Where hops were searched, it then settled, step by step, into any lower minimum that it reaches with its charge kept, either over less than 0.2 eV or, if that minimum is no hop away, by a way no higher than its lowest hop. The film wasn't annealed about it. Only the ion Cl⁻ was searched, between the film's atoms or in the place of an O that it pushes out. The first starts lay within about 3.5 Å of the chosen O, and were followed wherever they relaxed to. A hop moves the defect by over 1.5 Å, or changes which anions are bonded to each other. It keeps its charge all the way, and in r²SCAN has a barrier back of at least 0.15 eV. Ways on which the charge leaves for a band weren't aimed at, and don't count. A move of under 2.5 Å counts only if the ion both loses a metal and gains one. Changing places with an O was hardly searched. A hop may only cross the void that it's in, and leaving that can take several times as much, so the lowest doesn't show how mobile it is. A hop's barrier is r²SCAN's highest saddle over the start, with no zero-point energy or correction for images. Where it has several, those within 0.1 eV of that one were tested too, and some lower ones, as where its prefactor is large. Its rate adds the waiting time over any of them that lengthens the wait by a quarter or more in some method. An untested one may still be the slowest. A rate is along that one way, and counts no time in any minimum but the start. A hop's end may fall further. A single hop may be undone, so these aren't the activation energies of diffusion. Climbing-image nudged elastic bands (NEBs) ran towards the likeliest neighbouring minima. A saddle was sought at each hump, and any that converged was relaxed down both sides, until saddles, or NEBs with no hump, joined the two ends, or a few rounds had run. The lowest hops found are given, with each sort of end in turn. Rates are from harmonic transition-state theory with quantum modes and no thermal expansion, times Skodje and Truhlar's tunnelling factor for a parabolic barrier. A prefactor is one saddle's rate divided by exp(−barrier/kT), so it includes the zero-point energy, which the barrier leaves out. Every method's rate has r²SCAN's prefactor, in which any other mode within 15 cm⁻¹ of zero counts as 15. The modes are the whole cell's, at the lower cutoff. Structures and charges are r²SCAN's. A way that was still unjoined after a few rounds of NEBs was dropped, unless those put it under every joined hop, in which case more were run. In, Ga and Zn count as bonded to O, F or N within 2.65, 2.35 and 2.5 Å, and to Cl within 0.35 more. Two anions are bonded within 2.1 Å, or 2.3 with Cl. A metal's count of O leaves out an added O₂. Its bond to O is broken or made if it passes that length by 0.15 Å on both sides.", "film's_making": "The film is modelled by 8 cubic, periodic and stoichiometric cells of 154 atoms, with no surface and no hydrogen of their own. A learned potential cooled each from a melt, at 10 K/ps from 1,900 to 700 K, at no pressure. r²SCAN relaxed the cells to zero pressure, though a cube keeps a shear stress of about 1 GPa, and aged them: it put a vacancy (neutral, and +2) or a proton at each O, or a hydride beside each metal atom, relaxed, undid that and relaxed again, and kept any form that was over 0.04 eV lower with no O–O or metal–metal bond. A wider search can still find lower ones. A sputtered or ALD film isn't made so, and its structure may differ.", "known_errors": "At 14 sites of seven such defects in two compositions, r²SCAN's search was repeated with about twice the starts and paths. Two, of F and Cl in an O's place, found lower starts and hadn't ended. Of the others' 14 lowest barriers, eight stayed within 0.05 eV, and six fell, by 3 to 23%, so a lower hop is often missed. Converged again in cells four times as large, in r²SCAN at the lower cutoff, 13 barriers moved by 0.06 eV (root mean square; 4% of their mean), and one of them by about 20%. Another, which moves 26 atoms, didn't converge there. At the same structures, 94 r²SCAN barriers, none of them O₂'s, differed in VASP by 0.05 eV (root mean square; 4% of their mean), and the oxide ion's by 9%. Against the RPA at the same structures, 131 barriers of F, Cl, N₂ and the oxide ion differed by 8% in r²SCAN, 4% in HSE06, 5% in DD-PBE0 and 14% in HISS (root mean squares, over their mean of 1.3 eV). These defects' prefactors weren't tested, and nor was the harmonic approximation.", "lab_check": "We know of no measured barrier or rate that is surely this defect's, so these values are unchecked.", "cell": {"atoms": "In7 Ga21 Zn42 O84", "side_Å": 12.36, "film's_density_g/cm³": 5.44}, "site": "cell 5, site 106, an O that was chosen at random, apart from its cell's others", "charges": [{"charge": "−1", "start": {"it_is": "a chloride ion", "its_anions": [{"atom": "Cl", "its_metals_(and_how_many_O_each_has)": "Zn at 2.53 Å (4 O), Ga at 2.58 Å (4 O), Zn at 2.71 Å (5 O), Zn at 2.77 Å (4 O), In at 2.84 Å (5 O)", "Bader_charge_e": -0.7}]}, "search": "21 relaxations at neighbouring places, 39 NEBs and 33 saddles, some of which may be the same", "hops": [{"hop": "Cl moves to another place", "its_move_Å": 2.77, "its_metals": {"kept": "Zn2", "lost": "InGaZn", "gained": "Zn"}, "saddles_on_the_way": 5, "film's_change": {"furthest_move": "Cl by 2.77 Å", "move_over_0.5_Å": "1 Cl, 12 O, 7 Zn, 3 Ga and 1 In", "bonds_broken": "1 In–O, 2 Ga–O and 11 Zn–O", "bonds_made": "1 In–O, 2 Ga–O and 8 Zn–O"}, "saddle": {"its_unstable_mode_moves_most": "Cl", "its_anions": [{"atom": "Cl", "its_metals_(and_how_many_O_each_has)": "Zn at 2.37 Å (4 O), Zn at 2.40 Å (4 O), Zn at 2.52 Å (3 O)", "Bader_charge_e": -0.64}], "atoms_within_3.5_Å_of_the_moving_Cl_xyz": "Cl 0.00 0.00 0.00; Zn 1.37 -1.24 1.49; Zn 0.89 1.04 -1.97; Zn -2.16 -1.30 0.07; O -0.46 -1.99 1.88; O 1.04 1.94 1.76; O -2.87 0.44 -0.52; O -0.71 0.21 -2.89; O 1.68 -0.90 -2.30; O 0.58 -2.99 -0.93; Ga -0.52 1.74 2.65; In -0.24 -1.91 -2.59; O 0.53 2.86 -1.40; Zn 0.74 3.30 0.49", "imaginary_wavenumber_cm⁻¹": 52}, "end": {"it_is": "a chloride ion", "its_anions": [{"atom": "Cl", "its_metals_(and_how_many_O_each_has)": "Zn at 2.37 Å (3 O), Zn at 2.39 Å (3 O), Zn at 2.59 Å (4 O)", "Bader_charge_e": -0.67}]}, "end_over_the_start_eV": {"r²SCAN": 1.15, "HSE06": 1.13, "DD-PBE0": 1.15, "HISS": 1.19, "HSE06, relaxed": 1.13}, "barrier_eV": {"r²SCAN": 1.42, "HSE06": 1.42, "DD-PBE0": 1.45, "HISS": 1.58, "HSE06, relaxed": 1.43}, "barrier's_range_across_methods": {"eV": 0.16, "percent_of_their_mean": 11}, "zero-point_change_eV": -0.07, "other_saddles_that_slow_it": [{"over_r²SCAN's_highest_eV": {"r²SCAN": -0.04, "HSE06": -0.07, "DD-PBE0": -0.1, "HISS": -0.19}, "imaginary_wavenumber_cm⁻¹": 18, "zero-point_change_eV": -0.01, "prefactor_THz": {"100 °C": 98.0, "250 °C": 100.0, "400 °C": 100.0}}], "rates": {"100 °C": {"prefactor_THz": 400.0, "log10_of_the_rate_per_second": {"r²SCAN": -5.0, "HSE06": -4.7, "DD-PBE0": -5.1, "HISS": -6.7, "HSE06, relaxed": -4.8}, "range_in_decades": 2.0}, "250 °C": {"prefactor_THz": 330.0, "log10_of_the_rate_per_second": {"r²SCAN": 0.4, "HSE06": 0.6, "DD-PBE0": 0.4, "HISS": -0.7, "HSE06, relaxed": 0.6}, "range_in_decades": 1.3}, "400 °C": {"prefactor_THz": 310.0, "log10_of_the_rate_per_second": {"r²SCAN": 3.4, "HSE06": 3.6, "DD-PBE0": 3.4, "HISS": 2.6, "HSE06, relaxed": 3.5}, "range_in_decades": 1.0}}, "notes": ["Its rates count the other saddle given too, while the barrier and the prefactor beside them are those of r²SCAN's highest alone. A height over it is from single points at both saddles, as the search left them, with spin tested only at a narrow gap. Relaxed HSE06 takes HSE06's.", "Much of the cell rearranges on the way, so its barrier and prefactor may depend strongly on the cell's size."]}, {"hop": "Cl moves to another place", "its_move_Å": 4.14, "its_metals": {"kept": "Zn", "lost": "InGaZn2", "gained": "Zn"}, "saddles_on_the_way": 1, "film's_change": {"furthest_move": "Cl by 4.14 Å", "move_over_0.5_Å": "1 Cl, 6 O and 2 Zn", "bonds_broken": "4 Zn–O", "bonds_made": "5 Zn–O"}, "saddle": {"its_unstable_mode_moves_most": "Cl", "its_anions": [{"atom": "Cl", "its_metals_(and_how_many_O_each_has)": "Zn at 2.27 Å (3 O), Zn at 2.40 Å (4 O), Ga at 2.41 Å (4 O), Ga at 2.58 Å (4 O)", "Bader_charge_e": -0.67}], "atoms_within_3.5_Å_of_the_moving_Cl_xyz": "Cl 0.00 0.00 0.00; Zn -0.21 -0.29 2.25; Zn -1.67 -1.63 -0.57; Ga 2.09 0.86 -0.84; Ga -0.85 0.84 -2.28; O -1.49 -1.62 1.46; O 1.05 0.62 -2.38; O 1.70 2.18 0.42; O -2.25 -0.27 -1.88; O 1.55 0.19 2.68; O 3.22 -0.46 -0.25; O -0.81 2.65 -1.79; In -0.15 3.33 0.08", "imaginary_wavenumber_cm⁻¹": 85}, "end": {"it_is": "a chloride ion", "its_anions": [{"atom": "Cl", "its_metals_(and_how_many_O_each_has)": "Zn at 2.31 Å (4 O), Zn at 2.84 Å (4 O)", "Bader_charge_e": -0.68}]}, "end_over_the_start_eV": {"r²SCAN": 0.54, "HSE06": 0.53, "DD-PBE0": 0.55, "HISS": 0.64, "HSE06, relaxed": 0.51}, "barrier_eV": {"r²SCAN": 2.21, "HSE06": 2.24, "DD-PBE0": 2.24, "HISS": 2.31, "HSE06, relaxed": 2.23}, "barrier's_range_across_methods": {"eV": 0.1, "percent_of_their_mean": 4}, "zero-point_change_eV": 0.02, "rates": {"100 °C": {"prefactor_THz": 2.8, "log10_of_the_rate_per_second": {"r²SCAN": -17.4, "HSE06": -17.8, "DD-PBE0": -17.8, "HISS": -18.7, "HSE06, relaxed": -17.7}, "range_in_decades": 1.3}, "250 °C": {"prefactor_THz": 3.0, "log10_of_the_rate_per_second": {"r²SCAN": -8.8, "HSE06": -9.1, "DD-PBE0": -9.1, "HISS": -9.8, "HSE06, relaxed": -9.0}, "range_in_decades": 1.0}, "400 °C": {"prefactor_THz": 3.1, "log10_of_the_rate_per_second": {"r²SCAN": -4.1, "HSE06": -4.3, "DD-PBE0": -4.3, "HISS": -4.8, "HSE06, relaxed": -4.2}, "range_in_decades": 0.7}}}], "barriers_of_the_other_hops_that_were_found,_in_r²SCAN_at_the_lower_cutoff_eV": [2.46, 3.02]}], "note_on_the_runs": "A run of rough relaxations has up to four, with the time of all and the steps of the longest.", "run_times": ["rough r²SCAN relaxations of a search, in our DFT code, 6 runs (155 atoms): 123 to 1,137 s each on 4 vCPUs (AMD EPYC, Intel Xeon).", "rough r²SCAN bands, with their saddles and descents, in our DFT code, 39 runs (155 atoms): 373 to 3,908 s each on 4 vCPUs (AMD EPYC, Intel Xeon).", "r²SCAN saddle search and single point, in our DFT code, 2 runs (155 atoms): 194 to 225 s each on 8 vCPUs (AMD EPYC).", "single points in HSE06, DD-PBE0, HISS, with the search for lower states, in our DFT code, 4 runs (155 atoms): 54 to 71 s each on one H100.", "HSE06 saddle search and single point, in our DFT code, 2 runs (155 atoms): 27 to 36 s each on one H100.", "r²SCAN relaxation and single point, in our DFT code, 2 runs (155 atoms): 179 to 196 s each on 8 vCPUs (AMD EPYC).", "HSE06 relaxation and single point, in our DFT code, 2 runs (155 atoms): 23 to 30 s each on one H100.", "the whole cell's rough r²SCAN force constants, by finite differences, in our DFT code, 4 runs (155 atoms): 145 to 176 s each on one H100.", "single points in r²SCAN, HSE06, DD-PBE0, HISS, with the search for lower states, in our DFT code, 2 runs (155 atoms): 39 to 66 s each on one H100."]}